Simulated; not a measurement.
{"material": "P4/nmm BiOBr(001) on I4mm BaSrTi₂O₆(110) [perovskite (100)]", "family": "junctions of semiconductors and insulators", "design": {"substrate": "BaSrTi2O6", "film": "BiOBr", "fit": 1}, "method": "One abrupt interface between two stoichiometric slabs in vacuum, at 0 K, with the film strained to the substrate. Indices are on the axes of each space group's standard setting. Each crystal was relaxed beforehand in r²SCAN+rVV10 in VASP. The learned potential PET-MAD ranked its faces and endings, and with D3 chose the arrangement, and but for magnetic metals and some other magnets set the film's thinning and inner displacements and each slab's far face, which DFT holds as they are. r²SCAN+rVV10 in our DFT code (PAW, 480 eV, dipole correction) relaxed up to 6 Å on each side of the interface, and the same atoms of each slab alone, for up to three pairs of endings. The values are those of the pair with the highest work of separation less the cost of its two cuts, which is the potential's less what the bare slabs gain in DFT. Band edges are those of the unstrained bulk crystals in HSE06, plus any spin–orbit shift, lined up by the atoms' potentials in each slab's middle, and followed to the interface along any field there. The spin–orbit shifts of BiOBr are HSE06's own, on that build. They're how far the whole zone's edges move, against the mean potential, when the coupling is turned on. The spin–orbit shifts of BaSrTi₂O₆ are from r²SCAN in VASP.", "check_against_measurements": {"summary": "The valence offsets were compared with published measurements on 103 pairs, whatever face was measured, and the conduction offsets on 40, many of them derived from measured gaps. They were 0.91 and 0.93 eV off (root mean square). Half of the valence offsets were within 0.38 eV, but 19 missed by over 1 eV, and the worst by 3.9 eV. Sorted afterwards, those with a face that is said to be made neutral by a partly filled plane, or with a warning of a field, did no better than predicting no change, and those with a gap of over 6 eV were about 1.2 eV off. The work and the dipole are unchecked. About a fifth of the library was added after this comparison: most of its magnets, ordered alloys and semimetals, every crystal of over 24 atoms, and those with Pr, Nd or a noble gas.", "properties": {"valence offset": {"bar": "missed, with a mean error in a change of 0.92 eV, against a bar of 0.35 and 1.76 for predicting no change", "least_change_taken_as_resolved": "0.95 eV"}, "conduction offset": {"bar": "missed, with a mean error in a change of 0.70 eV, against a bar of 0.35 and 1.42 for predicting no change", "least_change_taken_as_resolved": "0.95 eV"}}}, "known_limit": "Our DFT code often warns that a k-mesh, which is shifted off Γ, lacks the crystal's symmetry. For 107 bulk crystals with that warning, the HSE06 gaps were within 0.1 eV of VASP's. Its effect on the slabs is untested.", "warnings": ["BaSrTi₂O₆ is a small ordered cell, which stands for a crystal whose mixed atoms are usually disordered. Its gap and band edges may differ from a random one's by a few tenths of an eV.", "Nothing tests how far the two crystals would react in time, or whether this interface could be grown. Other faces, endings or oxygen contents can give very different values."], "caution": "Some of these results are doubtful; see the notes after them.", "substrate": {"formula": "BaSrTi2O6", "space_group": "I4mm", "lattice_lengths_A": [5.577, 5.577, 7.928], "face": "(110)", "cells_in_the_ending": 1, "outer_planes_before_relaxing": "Ti₂O₄, BaSrO₂ at 2.0 Å", "on_the_relaxed_bare_face": "each element's outermost atom lies at a depth of 0.0 Å for O, 0.1 Å for Ti, 1.8 Å for Sr and 1.9 Å for Ba", "hse06_gap_eV": 3.31, "r2scan_rvv10_gap_without_spin_orbit_coupling_eV": 2.23, "spin_orbit_coupling_included": true, "bare_ionisation_energy_eV": 7.32, "bare_electron_affinity_eV": 4.01}, "film": {"formula": "BiOBr", "space_group": "P4/nmm", "lattice_lengths_A": [3.926, 3.926, 8.146], "face": "(001)", "cells_in_the_ending": 1, "outer_planes_before_relaxing": "Br, Bi at 1.5 Å, O₂ at 2.8 Å", "on_the_relaxed_bare_face": "each element's outermost atom lies at a depth of 0.0 Å for Br, 1.6 Å for Bi and 2.8 Å for O", "note": "The lattice lengths are the unstrained crystal's, and the bare levels the strained film's.", "hse06_gap_eV": 2.68, "r2scan_rvv10_gap_without_spin_orbit_coupling_eV": 2.52, "spin_orbit_coupling_included": true, "bare_ionisation_energy_eV": 7.86, "bare_electron_affinity_eV": 5.19}, "fit": "2 cells of BiOBr(001) on 1 of BaSrTi₂O₆(110), with [1-10] along [1-11], in 31.3 Å² and 86 atoms; the film is strained by +1.0% and +0.5% in the plane and −0.5% along its normal", "values": {"valence_offset_eV": -1.29, "conduction_offset_eV": -1.92, "work_of_separation_J_per_m2": 0.47, "shortest_distance_across_A": 2.89, "interface_dipole_eV": -0.75, "alignment": "staggered (type II), with the lower conduction edge in BiOBr and the higher valence edge in BaSrTi₂O₆"}, "standard_errors": {}, "definitions": {"valence_offset_eV": "The film's valence edge less the substrate's.", "conduction_offset_eV": "The film's conduction edge less the substrate's.", "work_of_separation_J_per_m2": "The energy to part the interface into two relaxed slabs, with the film still strained.", "shortest_distance_across_A": "The shortest distance between an atom of the substrate and one of the film.", "interface_dipole_eV": "How far joining raises the film's levels against the substrate's, from where a common vacuum level puts them."}, "search": ["the learned potential PET-MAD, with D3's dispersion, relaxed 32 placings of 2 pairs of endings, and has a work of separation of 0.58 J/m² for this one", "BaSrTi₂O₆ ends, before relaxing and in one cell of its face, in Ti₂O₄, BaSrO₂ at 2.0 Å", "BiOBr ends, before relaxing and in one cell of its face, in Br, Bi at 1.5 Å, O₂ at 2.8 Å", "BaSrTi₂O₆'s indices are on its ordered cell's axes, and its (110) is the (100) face of its parent perovskite"], "other_endings": null, "bonding": "shortest distance across 2.89 Å (Br–Ti, the film's atom first); contacts within 1.17 times their covalent radii and 0.7 Å of both atoms' shortest: Br–Ti 6.4 per nm² at 2.89–2.90 Å", "structure": {"cell_A": [[5.592, 0.0, 0.0], [-0.029, 5.591, 0.0], [0.0, 0.0, 56.0]], "symbols": "Ba Sr O O O Ti Ti O O O Ba Sr O O O Ti Ti O O O Ba Sr O O O Ti Ti O O O Ba Sr O O O Ti Ti O O O Ba Sr O O O Ti Ti O O O Br Bi O O Bi Br Br Bi O O Bi Br Br Bi O O Bi Br Br Bi O O Bi Br Br Bi O O Bi Br Br Bi O O Bi Br", "substrate_atoms": 50, "positions_from_the_learned_potential_A": [[2.77, 2.82, 6.93], [0.0, 0.01, 7.22], [2.72, 0.03, 6.94], [5.54, 2.87, 6.94], [1.34, 4.23, 8.88], [2.79, 0.01, 8.84], [-0.01, 2.8, 8.84], [4.12, 4.24, 8.87], [1.35, 1.45, 8.87], [4.15, 1.43, 8.85], [5.57, 0.02, 10.9], [2.78, 2.81, 10.89], [5.51, 2.84, 10.87], [2.75, 0.06, 10.87], [4.13, 1.45, 12.82], [-0.01, 2.79, 12.83], [2.77, 5.59, 12.83], [1.33, 1.46, 12.83], [4.11, 4.25, 12.83], [1.32, 4.25, 12.83], [2.76, 2.82, 14.8], [5.58, 0.01, 14.8], [2.74, 0.05, 14.8], [5.53, 2.85, 14.8], [1.32, 4.25, 16.77], [2.77, 5.59, 16.77], [-0.01, 2.79, 16.77], [4.11, 4.25, 16.77], [1.33, 1.46, 16.77], [4.13, 1.45, 16.78], [5.57, 0.02, 18.74], [2.77, 2.8, 18.74], [5.52, 2.84, 18.74], [2.75, 0.06, 18.74], [4.15, 1.48, 20.69], [5.56, 2.74, 20.72], [2.75, 5.53, 20.72], [1.34, 1.49, 20.7], [4.11, 4.27, 20.7], [1.34, 4.27, 20.71], [2.75, 2.79, 22.74], [5.54, 5.55, 22.83], [2.75, 0.06, 22.67], [5.53, 2.88, 22.67], [1.35, 4.31, 24.63], [2.74, 5.5, 24.57], [5.54, 2.69, 24.58], [4.11, 4.31, 24.62], [1.3, 1.48, 24.62], [4.19, 1.48, 24.63], [2.73, 3.16, 49.07], [5.53, 3.16, 47.49], [4.12, 4.56, 46.26], [4.13, 1.76, 46.26], [2.73, 3.16, 45.03], [5.53, 3.16, 43.5], [2.74, 3.16, 40.95], [5.54, 3.16, 39.42], [4.13, 4.56, 38.18], [4.14, 1.76, 38.18], [2.73, 3.16, 36.94], [5.53, 3.16, 35.4], [2.74, 3.16, 32.85], [5.53, 3.17, 31.37], [4.13, 4.56, 30.11], [4.14, 1.76, 30.11], [2.74, 3.18, 28.9], [5.54, 3.13, 27.36], [5.54, 0.36, 49.07], [2.75, 0.37, 47.49], [1.34, 1.76, 46.26], [1.32, 4.56, 46.26], [5.54, 0.37, 45.03], [2.75, 0.37, 43.5], [5.55, 0.36, 40.95], [2.75, 0.37, 39.42], [1.34, 1.76, 38.18], [1.33, 4.56, 38.18], [5.54, 0.37, 36.94], [2.75, 0.37, 35.4], [5.55, 0.36, 32.85], [2.75, 0.37, 31.37], [1.34, 1.77, 30.11], [1.33, 4.56, 30.11], [5.55, 0.39, 28.9], [2.75, 0.34, 27.36]], "relaxed_positions_A": [[2.77, 2.82, 6.93], [0.0, 0.01, 7.22], [2.72, 0.03, 6.94], [5.54, 2.87, 6.94], [1.34, 4.23, 8.88], [2.79, 0.01, 8.84], [-0.01, 2.8, 8.84], [4.12, 4.24, 8.87], [1.35, 1.45, 8.87], [4.15, 1.43, 8.85], [5.57, 0.02, 10.9], [2.78, 2.81, 10.89], [5.51, 2.84, 10.87], [2.75, 0.06, 10.87], [4.13, 1.45, 12.82], [-0.01, 2.79, 12.83], [2.77, 5.59, 12.83], [1.33, 1.46, 12.83], [4.11, 4.25, 12.83], [1.32, 4.25, 12.83], [2.76, 2.82, 14.8], [5.58, 0.01, 14.8], [2.74, 0.05, 14.8], [5.53, 2.85, 14.8], [1.32, 4.25, 16.77], [2.77, 5.59, 16.77], [-0.01, 2.79, 16.77], [4.11, 4.25, 16.77], [1.33, 1.46, 16.77], [4.13, 1.45, 16.78], [5.57, 0.02, 18.74], [2.77, 2.8, 18.74], [5.52, 2.84, 18.74], [2.75, 0.06, 18.74], [4.15, 1.48, 20.7], [5.56, 2.75, 20.69], [2.75, 5.54, 20.69], [1.34, 1.49, 20.7], [4.11, 4.28, 20.71], [1.34, 4.28, 20.71], [2.75, 2.81, 22.74], [5.53, 5.57, 22.81], [2.75, 0.07, 22.68], [5.54, 2.89, 22.68], [1.34, 4.33, 24.64], [2.74, 5.53, 24.55], [5.55, 2.72, 24.55], [4.12, 4.34, 24.63], [1.31, 1.51, 24.64], [4.17, 1.51, 24.65], [2.73, 3.1, 49.14], [5.52, 3.11, 47.56], [4.11, 4.5, 46.33], [4.13, 1.7, 46.33], [2.72, 3.11, 45.09], [5.53, 3.11, 43.57], [2.73, 3.1, 41.02], [5.53, 3.11, 39.48], [4.12, 4.5, 38.25], [4.13, 1.71, 38.24], [2.73, 3.11, 37.01], [5.53, 3.11, 35.47], [2.73, 3.1, 32.92], [5.53, 3.1, 31.38], [4.13, 4.5, 30.15], [4.14, 1.7, 30.15], [2.73, 3.12, 28.92], [5.53, 3.08, 27.42], [5.54, 0.31, 49.14], [2.74, 0.31, 47.56], [1.33, 1.71, 46.33], [1.32, 4.5, 46.33], [5.53, 0.31, 45.09], [2.75, 0.31, 43.57], [5.54, 0.31, 41.02], [2.75, 0.31, 39.48], [1.34, 1.71, 38.25], [1.32, 4.5, 38.24], [5.54, 0.31, 37.01], [2.75, 0.31, 35.47], [5.54, 0.31, 32.92], [2.75, 0.31, 31.38], [1.34, 1.7, 30.15], [1.33, 4.49, 30.15], [5.54, 0.32, 28.91], [2.75, 0.29, 27.42]], "largest_force_eV_per_A": 0.031}, "notes_on_the_results": {"warnings": ["The comparison with measurements had no search of the whole zone, and took every spin–orbit shift from r²SCAN, so it doesn't test how the edges of BiOBr are found here."], "why_null": "Values of other_endings that aren't known to be sound are left out."}, "run_times": ["structure search with the learned potential PET-MAD and D3 (86 atoms): 251 s on 16 vCPUs (AMD EPYC).", "r²SCAN+rVV10 potentials and edges of a bulk crystal in our DFT code, 2 runs (6 to 10 atoms): 6 to 10 s each on 16 vCPUs (AMD EPYC).", "HSE06 band edges of a bulk crystal in our DFT code, 2 runs (6 to 10 atoms): 8 to 11 s each on 16 vCPUs (AMD EPYC).", "r²SCAN+rVV10 relaxation of a slab in our DFT code, 5 runs (36 to 86 atoms): 46 to 1,285 s each on 16 vCPUs (AMD EPYC, Intel Xeon).", "r²SCAN+rVV10 single point of a slab in our DFT code, 5 runs (36 to 86 atoms): 25 to 355 s each on 16 vCPUs (Intel Xeon).", "HSE06 band edges of BaSrTi₂O₆, at listed points and over the zone, in our DFT code (10 atoms): 16 s on 16 vCPUs (AMD EPYC).", "HSE06 band edges of BiOBr, at listed points and over the zone, in our DFT code (6 atoms): 13 s on 16 vCPUs (AMD EPYC).", "HSE06 band edges of BiOBr over the zone, without and with spin–orbit coupling, each started from r²SCAN, in our DFT code (6 atoms): 175 s on 16 vCPUs (Intel Xeon)."]}